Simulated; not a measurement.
{"formula": "CsKPoO3", "space_group": "P-3m1", "property": "effective masses", "method": {"name": "r²SCAN without spin–orbit coupling or phonons, as the bare bands' conductivity masses, averaged over each edge's carriers at 300 K", "program": "The DFT code and BoltzTraP2 26.3.1"}, "notes": ["A carrier's mass is the harmonic mean over directions.", "The distance to the next band is the least at one k-point, among the states within 0.1 eV of the edge.", "Spin–orbit coupling on its heavy atoms can change the masses markedly.", "The remaining notes are on the crystal's structure and ground state.", "Rough estimates, from structures that learned potentials relaxed, put some other structures of this formula higher, and DFT didn't calculate them.", "Nearly all the compounds of Po from which the hull is built are copies of like elements' compounds, so a missing competing phase is likelier than usual."], "caution": "Some of these results are doubtful; see the notes after them.", "structure": {"cell": {"a": 6.546, "c": 7.533}, "sites": [["Cs", "2d", "1/3", "2/3", 0.1246], ["K", "1a", 0, 0, 0], ["K", "1b", 0, 0, 0.5], ["Po", "2d", "1/3", "2/3", 0.6367], ["O", "6i", 0.1801, 0.8199, 0.7595]], "relaxed_in": "r²SCAN", "starting_structure": "a guess, made by putting other elements into another crystal's structure, with its cell estimated from like compounds, by learned potentials and a fit to DFT's volumes"}, "values": {"electron_mass_mₑ": 1.4, "electron_masses_by_direction_mₑ": {"in the ab plane": 1.1, "along c": 3.3}, "electron_density_of_states_mass_mₑ": 2.2, "effective_density_of_conduction_states_at_300_K_per_cm3": 8.4e+19, "conduction_bottom_at": "K", "distance_to_the_next_conduction_band_eV": 0.68, "hole_mass_mₑ": 4.5, "hole_masses_by_direction_mₑ": {"in the ab plane": 22, "along c": 1.8}, "hole_density_of_states_mass_mₑ": 8.3, "effective_density_of_valence_states_at_300_K_per_cm3": 6e+20, "valence_top_at": "A", "distance_to_the_next_valence_band_eV": 0.0}, "ground_state": {"method": "r²SCAN", "program": "dft", "energy_above_hull_meV_per_atom": 23, "magnetic_order": "none"}, "notes_on_the_results": {"notes": ["The remaining notes are on the crystal's structure and ground state.", "Spin–orbit coupling narrows the gap in r²SCAN little, if at all. In our tests on such compounds of Pb, Bi or Po, that gap was typically 20 to 30% narrower than HSE06's, which may itself be too wide."], "on_the_method": {"known_error": "We have no test on bands as narrow as its holes', whose masses depend strongly on the functional, and whose real carriers often hop as small polarons, while in our tests the electrons' masses of 12 semiconductors were 8% off HSE06's."}}, "run_times": {"this_property": ["r²SCAN single point with band energies (12 atoms, 36 k-points, bands at 31 k-points): 17 s on 4 vCPUs (Intel Xeon).", "r²SCAN single point with band energies, 4 runs (12 atoms, 36 k-points): from 18 s (bands at 146 k-points) to 31 s (bands at 320 k-points) on 16 vCPUs (Intel Xeon), summing to 96 s.", "BoltzTraP2, band interpolation and Boltzmann transport (12 atoms, 10 bands, 345 irreducible k-points): 8 s on 4 vCPUs (AMD EPYC).", "Together these used 27 vCPU-minutes."]}}